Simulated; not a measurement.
{"series": "Selective deposition: each precursor on a layer of AcOH [acetic acid] on amorphous Al₂O₃ with 7.2 OH per nm²", "what_changes": "the precursor", "about": "These values are gathered from the members' own records, and the series may have further members that aren't given here. A pair of members is compared in the methods that have both. The methods disagree on it if two put it in opposite orders, each by more than any stated margin, and it's otherwise too close to tell if one is within that margin. Signs are counted likewise. A percentage is null where the mean size is within the margin. Agreement between methods doesn't show that they're right.", "quantities": [{"quantity": "the whole precursor's adsorption energy on the full layer, in eV", "methods_and_checks": ["Plane-wave PAW DFT on slabs in the DFT code. Learned potentials proposed the structures, r²SCAN+rVV10 converged them, and any other method is a single point on those. Energies have no zero-point terms. Each member has the fastest of its searched reactions, by transition-state theory at 250 °C and 10 Pa, so the sort can change along the series. A product can fall back until its by-product leaves, or until a further step uses it up, which is assumed to take a second. An H atom that splits off an arriving molecule on a metal is assumed not to return. The layer is one packing in a small periodic cell, on an ideal slab, and a missing molecule repeats in every cell. A real layer has a range of gaps, and boundaries and dirt, and can spread aside to make room. A co-reactant can also change it, as by hydrolysing a silane's remaining ligands. So these numbers don't say whether a real film grows. No barrier in a layer has been checked against a measurement. Forty cases on layers were searched again, from another seed and with twice the effort. In r²SCAN+rVV10, 76 bound states moved by 0.06 eV on average (5% of the binding), and three were lower by 0.2 to 0.9 eV. 126 reactions' tops moved by 0.15 eV (13% of their mean distance from the gas's level): 12 were lower by 0.2 to 1.3 eV, and 14 higher by 0.2 to 1.0. So the fastest rate at 250 °C moved over a hundredfold on 17 of 75 faces. Both searches share their potentials and their rules for sites, and can miss the same path. These are calculated steps on ideal slabs, and no forecast of whether or where a film grows, even where the methods agree. A rule that we built on such steps called 22 of 50 published cases of selective deposition rightly (44%), where always saying “no selectivity” gets 25."], "members": [{"member": "AlMe₂(OiPr) [isopropoxodimethylaluminium]", "r²SCAN+rVV10": -1.52, "rev-vdW-DF2": -1.28, "optB88-vdW": -1.52, "HSE06-D3(BJ)": -1.45, "ωB97M-V": -1.54}, {"member": "AlMe₃ [trimethylaluminium]", "r²SCAN+rVV10": -1.34, "rev-vdW-DF2": -1.13, "optB88-vdW": -1.3, "HSE06-D3(BJ)": -1.28, "ωB97M-V": -1.35}, {"member": "Hf(NMe₂)₄ [tetrakis(dimethylamido)hafnium]", "r²SCAN+rVV10": -1.01, "rev-vdW-DF2": -0.82, "optB88-vdW": -1.24, "HSE06-D3(BJ)": -0.92, "ωB97M-V": -1.14}, {"member": "HfCl₄ [hafnium tetrachloride]", "r²SCAN+rVV10": -1.88, "rev-vdW-DF2": -1.5, "optB88-vdW": -1.75, "HSE06-D3(BJ)": -1.84, "ωB97M-V": -2.04}, {"member": "Mo(CO)₆ [hexacarbonylmolybdenum]", "r²SCAN+rVV10": -0.57, "rev-vdW-DF2": -0.4, "optB88-vdW": -0.69, "HSE06-D3(BJ)": -0.55, "ωB97M-V": -0.63}, {"member": "Mo(MeCp)(CO)₂(NO) [dicarbonyl(methylcyclopentadienyl)(nitrosyl)molybdenum]", "r²SCAN+rVV10": -0.7, "rev-vdW-DF2": -0.53, "optB88-vdW": -0.83, "HSE06-D3(BJ)": -0.65, "ωB97M-V": -0.77}, {"member": "Mo(NMe₂)₄ [tetrakis(dimethylamido)molybdenum]", "r²SCAN+rVV10": -0.61, "rev-vdW-DF2": -0.53, "optB88-vdW": -0.83, "HSE06-D3(BJ)": -0.64}, {"member": "Mo(NtBu)₂(NMe₂)₂ [bis(tert-butylimido)bis(dimethylamido)molybdenum]", "r²SCAN+rVV10": -0.85, "rev-vdW-DF2": -0.73, "optB88-vdW": -1.14, "HSE06-D3(BJ)": -0.88}, {"member": "Mo(PhEt)₂ [bis(ethylbenzene)molybdenum]", "r²SCAN+rVV10": -0.8, "rev-vdW-DF2": -0.67, "optB88-vdW": -1.01, "HSE06-D3(BJ)": -0.79}, {"member": "Mo(cht)(CO)₃ [tricarbonyl(cycloheptatriene)molybdenum]", "r²SCAN+rVV10": -0.74, "rev-vdW-DF2": -0.59, "optB88-vdW": -0.88, "HSE06-D3(BJ)": -0.72, "ωB97M-V": -0.8}, {"member": "MoCl₅ [molybdenum pentachloride]", "r²SCAN+rVV10": -1.28, "rev-vdW-DF2": -0.94, "optB88-vdW": -1.24, "HSE06-D3(BJ)": -1.22}, {"member": "MoF₆ [molybdenum hexafluoride]", "r²SCAN+rVV10": -0.69, "rev-vdW-DF2": -0.25, "optB88-vdW": -0.55, "HSE06-D3(BJ)": -0.38}, {"member": "MoOF₄ [tetrafluorooxomolybdenum]", "r²SCAN+rVV10": -1.2, "rev-vdW-DF2": -0.98, "optB88-vdW": -1.14, "HSE06-D3(BJ)": -1.13}, {"member": "MoO₂(acac)₂ [bis(acetylacetonato)dioxomolybdenum]", "r²SCAN+rVV10": -0.99, "rev-vdW-DF2": -0.79, "optB88-vdW": -1.19, "HSE06-D3(BJ)": -0.99}, {"member": "MoO₂Br₂ [dibromodioxomolybdenum]", "r²SCAN+rVV10": -0.94, "rev-vdW-DF2": -0.7, "optB88-vdW": -0.9, "HSE06-D3(BJ)": -1.0, "ωB97M-V": -1.04}, {"member": "MoO₂Cl₂ [dichlorodioxomolybdenum]", "r²SCAN+rVV10": -0.94, "rev-vdW-DF2": -0.73, "optB88-vdW": -0.9, "ωB97M-V": -1.0}, {"member": "Ru(tmm)(CO)₃ [tricarbonyl(trimethylenemethane)ruthenium]", "r²SCAN+rVV10": -0.55, "rev-vdW-DF2": -0.43, "optB88-vdW": -0.7, "HSE06-D3(BJ)": -0.51, "ωB97M-V": -0.6}, {"member": "WCl₅ [tungsten pentachloride]", "r²SCAN+rVV10": -1.46, "rev-vdW-DF2": -1.1, "optB88-vdW": -1.4, "HSE06-D3(BJ)": -1.43}, {"member": "WF₆ [tungsten hexafluoride]", "r²SCAN+rVV10": -0.56, "rev-vdW-DF2": -0.28, "optB88-vdW": -0.45, "HSE06-D3(BJ)": -0.46, "ωB97M-V": -0.5}]}, {"quantity": "the energy of the fastest reaction's top on the full layer, from the reactants, in eV"}, {"quantity": "the whole precursor's adsorption energy on the layer with one molecule missing, in eV", "methods_and_checks": ["Plane-wave PAW DFT on slabs in the DFT code. Learned potentials proposed the structures, r²SCAN+rVV10 converged them, and any other method is a single point on those. Energies have no zero-point terms. Each member has the fastest of its searched reactions, by transition-state theory at 250 °C and 10 Pa, so the sort can change along the series. A product can fall back until its by-product leaves, or until a further step uses it up, which is assumed to take a second. An H atom that splits off an arriving molecule on a metal is assumed not to return. The layer is one packing in a small periodic cell, on an ideal slab, and a missing molecule repeats in every cell. A real layer has a range of gaps, and boundaries and dirt, and can spread aside to make room. A co-reactant can also change it, as by hydrolysing a silane's remaining ligands. So these numbers don't say whether a real film grows. No barrier in a layer has been checked against a measurement. Forty cases on layers were searched again, from another seed and with twice the effort. In r²SCAN+rVV10, 76 bound states moved by 0.06 eV on average (5% of the binding), and three were lower by 0.2 to 0.9 eV. 126 reactions' tops moved by 0.15 eV (13% of their mean distance from the gas's level): 12 were lower by 0.2 to 1.3 eV, and 14 higher by 0.2 to 1.0. So the fastest rate at 250 °C moved over a hundredfold on 17 of 75 faces. Both searches share their potentials and their rules for sites, and can miss the same path. These are calculated steps on ideal slabs, and no forecast of whether or where a film grows, even where the methods agree. A rule that we built on such steps called 22 of 50 published cases of selective deposition rightly (44%), where always saying “no selectivity” gets 25."], "members": [{"member": "AlMe₂(OiPr) [isopropoxodimethylaluminium]", "r²SCAN+rVV10": -1.69, "rev-vdW-DF2": -1.4, "optB88-vdW": -1.69, "HSE06-D3(BJ)": -1.62, "ωB97M-V": -1.73}, {"member": "AlMe₃ [trimethylaluminium]", "r²SCAN+rVV10": -1.5, "rev-vdW-DF2": -1.25, "optB88-vdW": -1.51, "HSE06-D3(BJ)": -1.47, "ωB97M-V": -1.53}, {"member": "Hf(NMe₂)₄ [tetrakis(dimethylamido)hafnium]", "r²SCAN+rVV10": -1.06, "rev-vdW-DF2": -0.88, "optB88-vdW": -1.21, "HSE06-D3(BJ)": -1.01, "ωB97M-V": -1.1}, {"member": "HfCl₄ [hafnium tetrachloride]", "r²SCAN+rVV10": -1.74, "rev-vdW-DF2": -1.43, "optB88-vdW": -1.69, "HSE06-D3(BJ)": -1.8, "ωB97M-V": -1.91}, {"member": "Mo(CO)₆ [hexacarbonylmolybdenum]", "r²SCAN+rVV10": -0.74, "rev-vdW-DF2": -0.56, "optB88-vdW": -0.88, "HSE06-D3(BJ)": -0.74, "ωB97M-V": -0.79}, {"member": "Mo(MeCp)(CO)₂(NO) [dicarbonyl(methylcyclopentadienyl)(nitrosyl)molybdenum]", "r²SCAN+rVV10": -0.89, "rev-vdW-DF2": -0.78, "optB88-vdW": -1.14, "HSE06-D3(BJ)": -0.97, "ωB97M-V": -1.06}, {"member": "Mo(NMe₂)₄ [tetrakis(dimethylamido)molybdenum]", "r²SCAN+rVV10": -0.66, "rev-vdW-DF2": -0.54, "optB88-vdW": -0.95, "HSE06-D3(BJ)": -0.74}, {"member": "Mo(NtBu)₂(NMe₂)₂ [bis(tert-butylimido)bis(dimethylamido)molybdenum]", "r²SCAN+rVV10": -1.13, "rev-vdW-DF2": -0.99, "optB88-vdW": -1.52, "HSE06-D3(BJ)": -1.2, "ωB97M-V": -1.31}, {"member": "Mo(PhEt)₂ [bis(ethylbenzene)molybdenum]", "r²SCAN+rVV10": -0.84, "rev-vdW-DF2": -0.74, "optB88-vdW": -1.1, "HSE06-D3(BJ)": -0.92}, {"member": "Mo(cht)(CO)₃ [tricarbonyl(cycloheptatriene)molybdenum]", "r²SCAN+rVV10": -0.87, "rev-vdW-DF2": -0.73, "optB88-vdW": -1.06, "HSE06-D3(BJ)": -0.92, "ωB97M-V": -0.97}, {"member": "MoCl₅ [molybdenum pentachloride]", "r²SCAN+rVV10": -1.26, "optB88-vdW": -1.31, "HSE06-D3(BJ)": -1.33}, {"member": "MoF₆ [molybdenum hexafluoride]", "r²SCAN+rVV10": -0.57, "rev-vdW-DF2": -0.36, "optB88-vdW": -0.65, "HSE06-D3(BJ)": -0.54}, {"member": "MoOF₄ [tetrafluorooxomolybdenum]", "note": "The full layer's own pose binds less well without the missing molecule.", "r²SCAN+rVV10": -1.04, "rev-vdW-DF2": -0.86, "optB88-vdW": -1.03, "HSE06-D3(BJ)": -1.04}, {"member": "MoO₂(acac)₂ [bis(acetylacetonato)dioxomolybdenum]", "r²SCAN+rVV10": -1.2, "rev-vdW-DF2": -0.88, "optB88-vdW": -1.45, "HSE06-D3(BJ)": -1.21, "ωB97M-V": -1.36}, {"member": "MoO₂Br₂ [dibromodioxomolybdenum]", "r²SCAN+rVV10": -1.15, "rev-vdW-DF2": -0.86, "optB88-vdW": -1.11, "HSE06-D3(BJ)": -1.25}, {"member": "MoO₂Cl₂ [dichlorodioxomolybdenum]", "r²SCAN+rVV10": -1.17, "rev-vdW-DF2": -0.89, "optB88-vdW": -1.13, "HSE06-D3(BJ)": -1.22, "ωB97M-V": -1.19}, {"member": "Ru(tmm)(CO)₃ [tricarbonyl(trimethylenemethane)ruthenium]", "r²SCAN+rVV10": -0.57, "rev-vdW-DF2": -0.48, "optB88-vdW": -0.77, "HSE06-D3(BJ)": -0.61, "ωB97M-V": -0.64}, {"member": "WCl₅ [tungsten pentachloride]", "r²SCAN+rVV10": -1.63, "rev-vdW-DF2": -1.42, "HSE06-D3(BJ)": -1.74}, {"member": "WF₆ [tungsten hexafluoride]", "r²SCAN+rVV10": -0.55, "rev-vdW-DF2": -0.38, "optB88-vdW": -0.66, "HSE06-D3(BJ)": -0.58, "ωB97M-V": -0.56}]}, {"quantity": "the energy of the fastest reaction's top on the layer with one molecule missing, from the reactants, in eV"}]}